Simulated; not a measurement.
{"material": "R-3m CuAlO₂(01-12) on P-4m2 InGaP₂(100) [zincblende (110)]", "family": "junctions of semiconductors and insulators", "design": {"substrate": "InGaP2", "film": "CuAlO2", "fit": 1}, "method": "One abrupt interface between two stoichiometric slabs in vacuum, at 0 K, with the film strained to the substrate. Indices are on the axes of each space group's standard setting. Each crystal was relaxed beforehand in r²SCAN+rVV10 in VASP. The learned potential PET-MAD ranked its faces and endings, and with D3 chose the arrangement, and but for magnetic metals and some other magnets set the film's thinning and inner displacements and each slab's far face, which DFT holds as they are. r²SCAN+rVV10 in our DFT code (PAW, 480 eV, dipole correction) relaxed up to 6 Å on each side of the interface, and the same atoms of each slab alone, for up to three pairs of endings. The values are those of the pair with the highest work of separation less the cost of its two cuts, which is the potential's less what the bare slabs gain in DFT. Band edges are those of the unstrained bulk crystals in HSE06, plus any spin–orbit shift from r²SCAN in VASP, lined up by the atoms' potentials in each slab's middle, and followed to the interface along any field there.", "check_against_measurements": {"summary": "The valence offsets were compared with published measurements on 103 pairs, whatever face was measured, and the conduction offsets on 40, many of them derived from measured gaps. They were 0.91 and 0.93 eV off (root mean square). Half of the valence offsets were within 0.38 eV, but 19 missed by over 1 eV, and the worst by 3.9 eV. Sorted afterwards, those with a face that is said to be made neutral by a partly filled plane, or with a warning of a field, did no better than predicting no change, and those with a gap of over 6 eV were about 1.2 eV off. The work and the dipole are unchecked. About a fifth of the library was added after this comparison: most of its magnets, ordered alloys and semimetals, every crystal of over 24 atoms, and those with Pr, Nd or a noble gas.", "properties": {"valence offset": {"bar": "missed, with a mean error in a change of 0.92 eV, against a bar of 0.35 and 1.76 for predicting no change", "least_change_taken_as_resolved": "0.95 eV"}, "conduction offset": {"bar": "missed, with a mean error in a change of 0.70 eV, against a bar of 0.35 and 1.42 for predicting no change", "least_change_taken_as_resolved": "0.95 eV"}}}, "known_limit": "Our DFT code often warns that a k-mesh, which is shifted off Γ, lacks the crystal's symmetry. For 107 bulk crystals with that warning, the HSE06 gaps were within 0.1 eV of VASP's. Its effect on the slabs is untested.", "warnings": ["Under this face, InGaP₂'s ordered cell has planes with unlike shares of In and Ga, where a random alloy's are alike. So its bare levels and the values belong to this ordering and ending, and needn't be the alloy's.", "InGaP₂ is a small ordered cell, which stands for a crystal whose mixed atoms are usually disordered. Its gap and band edges may differ from a random one's by a few tenths of an eV.", "Nothing tests how far the two crystals would react in time, or whether this interface could be grown. Other faces, endings or oxygen contents can give very different values."], "substrate": {"formula": "InGaP2", "space_group": "P-4m2", "lattice_lengths_A": [3.985, 3.985, 5.709], "face": "(100)", "cells_in_the_ending": 1, "outer_planes_before_relaxing": "InP, GaP at 2.0 Å", "on_the_relaxed_bare_face": "each element's outermost atom lies at a depth of 0.0 Å for P, 0.6 Å for In and 2.1 Å for Ga", "hse06_gap_eV": 1.78, "r2scan_rvv10_gap_without_spin_orbit_coupling_eV": 1.39, "spin_orbit_coupling_included": true, "bare_ionisation_energy_eV": 5.42, "bare_electron_affinity_eV": 3.64}, "film": {"formula": "CuAlO2", "space_group": "R-3m", "lattice_lengths_A": [2.834, 2.834, 16.945], "face": "(01-12)", "cells_in_the_ending": 1, "outer_planes_before_relaxing": "O, CuAl at 0.5 Å, O at 1.0 Å, O at 2.4 Å", "on_the_relaxed_bare_face": "each element's outermost atom lies at a depth of 0.0 Å for O, 0.5 Å for Cu and 0.5 Å for Al", "note": "The lattice lengths are the unstrained crystal's, and the bare levels the strained film's.", "hse06_gap_eV": 3.5, "r2scan_rvv10_gap_without_spin_orbit_coupling_eV": 2.24, "spin_orbit_coupling_included": true, "bare_ionisation_energy_eV": 5.8, "bare_electron_affinity_eV": 2.3}, "fit": "4 cells of CuAlO₂(01-12) on 3 of InGaP₂(100), with [2-1-10] along [001], in 68.2 Å² and 200 atoms; the film is strained by +1.6% and +0.7% in the plane and −0.7% along its normal", "values": {"valence_offset_eV": -0.66, "conduction_offset_eV": 1.06, "work_of_separation_J_per_m2": 0.55, "shortest_distance_across_A": 2.31, "interface_dipole_eV": -0.28, "alignment": "straddling (type I), with the lower conduction edge in InGaP₂ and the higher valence edge in InGaP₂"}, "standard_errors": {}, "definitions": {"valence_offset_eV": "The film's valence edge less the substrate's.", "conduction_offset_eV": "The film's conduction edge less the substrate's.", "work_of_separation_J_per_m2": "The energy to part the interface into two relaxed slabs, with the film still strained.", "shortest_distance_across_A": "The shortest distance between an atom of the substrate and one of the film.", "interface_dipole_eV": "How far joining raises the film's levels against the substrate's, from where a common vacuum level puts them."}, "search": ["the learned potential PET-MAD, with D3's dispersion, relaxed 32 placings of 2 pairs of endings, and has a work of separation of 0.52 J/m² for this one", "InGaP₂ ends, before relaxing and in one cell of its face, in InP, GaP at 2.0 Å", "CuAlO₂ ends, before relaxing and in one cell of its face, in O, CuAl at 0.5 Å, O at 1.0 Å, O at 2.4 Å", "InGaP₂'s indices are on its ordered cell's axes, and its (100) is the (110) face of its parent zincblende"], "other_endings": ["in the same DFT with InGaP₂ ending in GaP, InP at 2.0 Å, which ranks 0.04 J/m² behind: valence offset −0.44 eV, conduction offset +1.28 eV, dipole −0.40 eV and work of separation 0.51 J/m², with a bare ionisation energy of 5.76 eV for InGaP₂ and O–Ga nearest across (its joined cell's furthest atom, of Ga, moved 0.76 Å)"], "bonding": "shortest distance across 2.31 Å (O–In, the film's atom first); contacts within 1.17 times their covalent radii and 0.7 Å of both atoms' shortest: O–In 1.5 per nm² at 2.31 Å, Cu–P 1.5 per nm² at 2.74 Å, Cu–In 1.5 per nm² at 2.82 Å", "structure": {"cell_A": [[0.0, 5.709, 0.0], [-11.954, 0.0, 0.0], [0.0, 0.0, 56.0]], "symbols": "Ga P In P Ga P In P Ga P In P Ga P In P Ga P In P Ga P In P Ga P In P Ga P In P Ga P In P Ga P In P Ga P In P Ga P In P Ga P In P Ga P In P Ga P In P Ga P In P Ga P In P Ga P In P O Cu Al O O Cu Al O O Cu Al O O Cu Al O O Cu Al O O Cu Al O O Cu Al O O Cu Al O O Cu Al O O Cu Al O O Cu Al O O Cu Al O O Cu Al O O Cu Al O O Cu Al O O Cu Al O O Cu Al O O Cu Al O O Cu Al O O Cu Al O O Cu Al O O Cu Al O O Cu Al O O Cu Al O O Cu Al O O Cu Al O O Cu Al O O Cu Al O O Cu Al O O Cu Al O O Cu Al O O Cu Al O", "substrate_atoms": 72, "positions_from_the_learned_potential_A": [[-5.98, 2.5, 7.89], [-7.97, 1.45, 7.19], [-7.97, 0.02, 9.33], [-5.98, 4.18, 9.5], [-5.97, 2.84, 11.48], [-7.97, 1.52, 11.41], [-7.97, 0.0, 13.44], [-5.98, 4.16, 13.44], [-5.98, 2.85, 15.43], [-7.97, 1.55, 15.43], [-7.97, 0.0, 17.42], [-5.98, 4.16, 17.42], [-5.98, 2.85, 19.41], [-7.97, 1.55, 19.41], [-7.97, 0.0, 21.4], [-5.98, 4.16, 21.4], [-5.98, 2.85, 23.4], [-7.97, 1.55, 23.4], [-7.94, 0.03, 25.43], [-5.98, 4.12, 25.45], [-5.98, 2.87, 27.52], [-7.97, 1.54, 27.51], [-8.05, 5.45, 29.31], [-5.94, 4.09, 29.57], [-2.0, 2.5, 7.89], [-3.99, 1.45, 7.19], [-3.98, 0.02, 9.33], [-1.99, 4.18, 9.5], [-1.99, 2.84, 11.48], [-3.98, 1.52, 11.41], [-3.98, 0.0, 13.44], [-1.99, 4.16, 13.44], [-1.99, 2.85, 15.43], [-3.98, 1.55, 15.43], [-3.98, 0.0, 17.42], [-1.99, 4.16, 17.42], [-1.99, 2.85, 19.41], [-3.98, 1.55, 19.41], [-3.98, 0.0, 21.4], [-1.99, 4.16, 21.4], [-1.99, 2.85, 23.4], [-3.98, 1.55, 23.4], [-4.03, 0.03, 25.42], [-2.04, 4.17, 25.35], [-2.01, 2.87, 27.32], [-3.98, 1.55, 27.47], [-3.84, 5.41, 29.17], [-1.87, 3.93, 29.41], [-9.97, 2.5, 7.89], [-0.0, 1.45, 7.19], [-11.95, 0.02, 9.33], [-9.96, 4.18, 9.5], [-9.96, 2.84, 11.48], [-11.95, 1.52, 11.41], [0.0, 0.0, 13.44], [-9.96, 4.16, 13.44], [-9.96, 2.85, 15.43], [0.0, 1.55, 15.43], [0.0, 0.0, 17.42], [-9.96, 4.16, 17.42], [-9.96, 2.85, 19.41], [0.0, 1.55, 19.41], [0.0, 0.0, 21.4], [-9.96, 4.16, 21.4], [-9.96, 2.85, 23.4], [0.0, 1.55, 23.4], [-11.95, 5.64, 25.3], [-9.92, 4.15, 25.36], [-9.96, 2.84, 27.34], [-0.02, 1.62, 27.2], [-0.1, 5.48, 28.77], [-10.12, 4.09, 29.28], [-11.0, 4.08, 48.81], [-0.86, 4.08, 48.35], [-10.01, 2.65, 48.28], [-8.69, 4.08, 47.97], [-10.21, 2.65, 46.45], [-0.08, 2.65, 46.0], [-9.03, 4.08, 46.04], [-7.86, 2.65, 45.56], [-9.45, 4.08, 44.18], [-11.26, 4.08, 43.69], [-8.27, 2.65, 43.69], [-1.13, 4.07, 43.19], [-8.75, 2.66, 41.86], [-10.57, 2.65, 41.35], [-1.6, 4.08, 41.35], [-0.43, 2.65, 40.85], [-8.06, 4.09, 39.52], [-9.87, 4.08, 39.01], [-0.91, 2.65, 39.01], [-11.69, 4.07, 38.51], [-1.39, 2.66, 37.18], [-9.18, 2.65, 36.67], [-0.21, 4.08, 36.67], [-11.0, 2.66, 36.17], [-0.64, 4.08, 34.78], [-8.43, 4.08, 34.35], [-11.42, 2.66, 34.3], [-10.24, 4.08, 33.85], [-11.75, 2.64, 32.35], [-1.65, 2.69, 31.83], [-10.44, 4.05, 31.95], [-9.37, 2.59, 31.68], [-5.02, 4.08, 48.81], [-6.83, 4.08, 48.35], [-4.03, 2.65, 48.28], [-2.71, 4.08, 47.97], [-4.24, 2.65, 46.45], [-6.05, 2.65, 46.0], [-3.05, 4.08, 46.04], [-1.88, 2.65, 45.56], [-3.47, 4.08, 44.18], [-5.28, 4.08, 43.69], [-2.3, 2.65, 43.69], [-7.1, 4.07, 43.19], [-2.77, 2.66, 41.86], [-4.59, 2.65, 41.35], [-7.58, 4.08, 41.35], [-6.41, 2.65, 40.85], [-2.08, 4.09, 39.52], [-3.9, 4.08, 39.01], [-6.89, 2.65, 39.01], [-5.71, 4.07, 38.51], [-7.36, 2.66, 37.18], [-3.2, 2.65, 36.67], [-6.19, 4.08, 36.67], [-5.02, 2.66, 36.19], [-6.61, 4.08, 34.82], [-2.44, 4.08, 34.31], [-5.43, 2.66, 34.36], [-4.25, 4.09, 33.87], [-5.8, 2.62, 32.5], [-7.6, 2.6, 32.08], [-4.61, 4.05, 32.0], [-3.53, 2.64, 31.58], [-11.0, 1.23, 48.81], [-0.86, 1.22, 48.35], [-10.01, 5.51, 48.28], [-8.69, 1.23, 47.97], [-10.21, 5.51, 46.45], [-0.08, 5.5, 46.0], [-9.03, 1.23, 46.04], [-7.86, 5.51, 45.56], [-9.45, 1.23, 44.18], [-11.26, 1.22, 43.69], [-8.27, 5.51, 43.69], [-1.13, 1.22, 43.19], [-8.75, 5.52, 41.86], [-10.57, 5.51, 41.35], [-1.6, 1.23, 41.35], [-0.43, 5.5, 40.85], [-8.06, 1.24, 39.52], [-9.87, 1.22, 39.01], [-0.91, 5.51, 39.01], [-11.69, 1.22, 38.51], [-1.39, 5.52, 37.18], [-9.18, 5.51, 36.67], [-0.21, 1.23, 36.67], [-11.0, 5.5, 36.17], [-0.63, 1.22, 34.79], [-8.41, 1.23, 34.39], [-11.41, 5.49, 34.31], [-10.24, 1.21, 33.94], [-11.74, 5.52, 32.32], [-1.65, 5.51, 31.88], [-10.45, 1.23, 32.13], [-9.36, 5.55, 31.63], [-5.02, 1.23, 48.81], [-6.83, 1.22, 48.35], [-4.03, 5.51, 48.28], [-2.71, 1.23, 47.97], [-4.24, 5.51, 46.45], [-6.05, 5.5, 46.0], [-3.05, 1.23, 46.04], [-1.88, 5.51, 45.56], [-3.47, 1.23, 44.18], [-5.28, 1.22, 43.69], [-2.3, 5.51, 43.69], [-7.1, 1.22, 43.19], [-2.77, 5.52, 41.86], [-4.59, 5.51, 41.35], [-7.58, 1.23, 41.35], [-6.41, 5.5, 40.85], [-2.08, 1.24, 39.52], [-3.9, 1.22, 39.01], [-6.89, 5.51, 39.01], [-5.71, 1.22, 38.51], [-7.36, 5.52, 37.18], [-3.2, 5.51, 36.67], [-6.19, 1.23, 36.67], [-5.02, 5.5, 36.19], [-6.6, 1.22, 34.83], [-2.42, 1.22, 34.37], [-5.42, 5.5, 34.36], [-4.23, 1.22, 33.95], [-5.78, 5.54, 32.47], [-7.6, 5.57, 32.11], [-4.51, 1.25, 32.15], [-3.55, 5.56, 31.46]], "relaxed_positions_A": [[-5.98, 2.5, 7.89], [-7.97, 1.45, 7.19], [-7.97, 0.02, 9.33], [-5.98, 4.18, 9.5], [-5.97, 2.84, 11.48], [-7.97, 1.52, 11.41], [-7.97, 0.0, 13.44], [-5.98, 4.16, 13.44], [-5.98, 2.85, 15.43], [-7.97, 1.55, 15.43], [-7.97, 0.0, 17.42], [-5.98, 4.16, 17.42], [-5.98, 2.85, 19.41], [-7.97, 1.55, 19.41], [-7.97, 0.0, 21.4], [-5.98, 4.16, 21.4], [-5.98, 2.85, 23.4], [-7.97, 1.55, 23.4], [-7.94, 0.03, 25.45], [-5.99, 4.12, 25.44], [-5.98, 2.87, 27.52], [-7.97, 1.54, 27.53], [-8.08, 5.44, 29.34], [-5.96, 4.08, 29.57], [-2.0, 2.5, 7.89], [-3.99, 1.45, 7.19], [-3.98, 0.02, 9.33], [-1.99, 4.18, 9.5], [-1.99, 2.84, 11.48], [-3.98, 1.52, 11.41], [-3.98, 0.0, 13.44], [-1.99, 4.16, 13.44], [-1.99, 2.85, 15.43], [-3.98, 1.55, 15.43], [-3.98, 0.0, 17.42], [-1.99, 4.16, 17.42], [-1.99, 2.85, 19.41], [-3.98, 1.55, 19.41], [-3.98, 0.0, 21.4], [-1.99, 4.16, 21.4], [-1.99, 2.85, 23.4], [-3.98, 1.55, 23.4], [-4.04, 0.03, 25.42], [-2.04, 4.18, 25.34], [-2.01, 2.88, 27.31], [-3.98, 1.55, 27.47], [-3.84, 5.4, 29.18], [-1.87, 3.91, 29.4], [-9.97, 2.5, 7.89], [-0.0, 1.45, 7.19], [-11.95, 0.02, 9.33], [-9.96, 4.18, 9.5], [-9.96, 2.84, 11.48], [-11.95, 1.52, 11.41], [0.0, 0.0, 13.44], [-9.96, 4.16, 13.44], [-9.96, 2.85, 15.43], [0.0, 1.55, 15.43], [0.0, 0.0, 17.42], [-9.96, 4.16, 17.42], [-9.96, 2.85, 19.41], [0.0, 1.55, 19.41], [0.0, 0.0, 21.4], [-9.96, 4.16, 21.4], [-9.96, 2.85, 23.4], [0.0, 1.55, 23.4], [-11.95, 5.64, 25.31], [-9.92, 4.16, 25.36], [-9.96, 2.84, 27.33], [-0.03, 1.62, 27.2], [-0.11, 5.48, 28.78], [-10.15, 4.07, 29.29], [-10.99, 4.08, 48.81], [-0.84, 4.08, 48.36], [-9.99, 2.66, 48.28], [-8.67, 4.08, 47.97], [-10.2, 2.65, 46.45], [-0.06, 2.65, 46.01], [-9.01, 4.08, 46.04], [-7.84, 2.65, 45.56], [-9.43, 4.08, 44.18], [-11.25, 4.08, 43.69], [-8.26, 2.65, 43.7], [-1.11, 4.07, 43.19], [-8.74, 2.66, 41.86], [-10.55, 2.65, 41.35], [-1.59, 4.08, 41.35], [-0.42, 2.65, 40.85], [-8.04, 4.09, 39.52], [-9.86, 4.08, 39.01], [-0.89, 2.65, 39.01], [-11.68, 4.07, 38.51], [-1.37, 2.66, 37.18], [-9.16, 2.65, 36.67], [-0.2, 4.08, 36.67], [-10.98, 2.66, 36.17], [-0.63, 4.08, 34.79], [-8.42, 4.08, 34.36], [-11.41, 2.66, 34.31], [-10.23, 4.09, 33.86], [-11.75, 2.64, 32.37], [-1.65, 2.69, 31.85], [-10.45, 4.05, 31.97], [-9.37, 2.6, 31.68], [-5.01, 4.08, 48.81], [-6.82, 4.08, 48.36], [-4.01, 2.66, 48.28], [-2.7, 4.08, 47.97], [-4.22, 2.65, 46.45], [-6.04, 2.65, 46.01], [-3.03, 4.08, 46.04], [-1.87, 2.65, 45.56], [-3.45, 4.08, 44.18], [-5.27, 4.08, 43.69], [-2.28, 2.65, 43.7], [-7.09, 4.07, 43.19], [-2.76, 2.66, 41.86], [-4.57, 2.65, 41.35], [-7.56, 4.08, 41.35], [-6.39, 2.65, 40.85], [-2.06, 4.09, 39.52], [-3.88, 4.08, 39.01], [-6.87, 2.65, 39.01], [-5.7, 4.07, 38.51], [-7.35, 2.66, 37.18], [-3.19, 2.65, 36.67], [-6.18, 4.08, 36.67], [-5.0, 2.66, 36.19], [-6.6, 4.08, 34.82], [-2.43, 4.08, 34.32], [-5.42, 2.66, 34.36], [-4.24, 4.09, 33.87], [-5.8, 2.62, 32.51], [-7.61, 2.61, 32.08], [-4.6, 4.06, 32.01], [-3.53, 2.65, 31.58], [-10.99, 1.23, 48.81], [-0.84, 1.22, 48.36], [-9.99, 5.51, 48.28], [-8.67, 1.23, 47.97], [-10.2, 5.51, 46.45], [-0.06, 5.51, 46.01], [-9.01, 1.23, 46.04], [-7.84, 5.51, 45.56], [-9.43, 1.23, 44.18], [-11.25, 1.22, 43.69], [-8.26, 5.51, 43.7], [-1.11, 1.22, 43.19], [-8.74, 5.52, 41.86], [-10.55, 5.51, 41.35], [-1.59, 1.23, 41.35], [-0.42, 5.5, 40.85], [-8.04, 1.24, 39.52], [-9.86, 1.22, 39.01], [-0.89, 5.51, 39.01], [-11.68, 1.22, 38.51], [-1.37, 5.52, 37.18], [-9.16, 5.51, 36.67], [-0.2, 1.23, 36.67], [-10.98, 5.5, 36.18], [-0.61, 1.22, 34.8], [-8.41, 1.23, 34.4], [-11.4, 5.5, 34.32], [-10.23, 1.22, 33.94], [-11.73, 5.52, 32.34], [-1.65, 5.53, 31.91], [-10.44, 1.24, 32.14], [-9.37, 5.56, 31.62], [-5.01, 1.23, 48.81], [-6.82, 1.22, 48.36], [-4.01, 5.51, 48.28], [-2.7, 1.23, 47.97], [-4.22, 5.51, 46.45], [-6.04, 5.51, 46.01], [-3.03, 1.23, 46.04], [-1.87, 5.51, 45.56], [-3.45, 1.23, 44.18], [-5.27, 1.22, 43.69], [-2.28, 5.51, 43.7], [-7.09, 1.22, 43.19], [-2.76, 5.52, 41.86], [-4.57, 5.51, 41.35], [-7.56, 1.23, 41.35], [-6.39, 5.5, 40.85], [-2.06, 1.24, 39.52], [-3.88, 1.22, 39.01], [-6.87, 5.51, 39.01], [-5.7, 1.22, 38.51], [-7.35, 5.52, 37.18], [-3.19, 5.51, 36.67], [-6.18, 1.23, 36.67], [-5.0, 5.5, 36.19], [-6.59, 1.22, 34.83], [-2.41, 1.22, 34.37], [-5.41, 5.5, 34.36], [-4.22, 1.22, 33.95], [-5.78, 5.54, 32.47], [-7.6, 5.58, 32.11], [-4.5, 1.26, 32.16], [-3.54, 5.56, 31.47]], "largest_force_eV_per_A": 0.03}, "run_times": ["structure search with the learned potential PET-MAD and D3 (200 atoms): 462 s on 16 vCPUs (AMD EPYC).", "r²SCAN+rVV10 potentials and edges of a bulk crystal in our DFT code, 2 runs (4 atoms): 5 s each on 16 vCPUs (AMD EPYC).", "HSE06 band edges of a bulk crystal in our DFT code, 2 runs (4 atoms): 6 to 8 s each on 16 vCPUs (AMD EPYC).", "r²SCAN+rVV10 relaxation of a slab in our DFT code, 5 runs (72 to 200 atoms): 58 to 613 s each on 16 vCPUs (AMD EPYC, Intel Xeon).", "r²SCAN+rVV10 single point of a slab in our DFT code, 5 runs (72 to 200 atoms): 36 to 282 s each on 16 vCPUs (AMD EPYC, Intel Xeon)."]}